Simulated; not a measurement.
{"series": "Adsorption of CoCp2 on hydroxylated (0001) faces of semiconductors", "what_changes": "the compound", "about": "These values are gathered from the members' own records, and the series may have further members that aren't given here. A pair of members is compared in the methods that have both. The methods disagree on it if two put it in opposite orders, each by more than any stated margin, and it's otherwise too close to tell if one is within that margin. Signs are counted likewise. A percentage is null where the mean size is within the margin. Agreement between methods doesn't show that they're right.", "quantities": [{"quantity": "adsorption energy, in eV", "methods_and_checks": ["Plane-wave PAW DFT, with one adsorbate in a periodic slab's cell. A learned potential proposed the poses, r²SCAN+rVV10 relaxed the best, and the other functionals took its lowest structure, which they relaxed again on metals and left as it was elsewhere, so another form may be lower in them. Each value is for the lowest structure found in which the adsorbate stays whole, counted from the clean slab and the free adsorbate, and is negative for binding. A member that reacted in every start, or in effect in its lowest structure, is missing. Reactions weren't searched for and no barrier was calculated, so a member with no remark on a lower product may be only metastable too. Members can also differ in their cell, as each one's coverage shows, and unlike surfaces in their slab's thickness and in how fully they're ended."], "members": [{"member": "4H-SiC(0001), with one OH on each top Si atom", "note": "1.0 per nm²; no bond to the surface; its class is unchecked against measurements; its own record has a doubt", "r²SCAN+rVV10": -0.53, "rev-vdW-DF2": -0.47, "RPBE-D3": -0.52, "HSE06-D3": -0.54}, {"member": "GaN(0001), with OH on three in four of the top Ga atoms and H₂O on the rest", "note": "1.0 per nm²; no bond to the surface; counted from a metastable form of the clean slab; its class is unchecked against measurements; its own record has a doubt", "r²SCAN+rVV10": -0.61, "rev-vdW-DF2": -0.63, "RPBE-D3": -0.66, "HSE06-D3": -0.52}, {"member": "hydroxylated wurtzite ZnO(0001), with 5.6 bridging OH per nm²", "note": "0.9 per nm²; no bond to the surface; the search also met a lower product of a reaction, at -1.73 eV in r²SCAN+rVV10; its class is unchecked against measurements", "r²SCAN+rVV10": -0.77, "rev-vdW-DF2": -0.57, "RPBE-D3": -0.81, "HSE06-D3": -0.77, "ωB97M-V": -0.78}], "agreement": {"margin": 0.05, "all methods": {"on_each_member's_sign": {"agree": 3, "disagree": 0}, "on_each_pair's_order": {"agree": 1, "disagree": 1, "too_close_to_tell": 1}}, "rev-vdW-DF2 against r²SCAN+rVV10": {"on_each_member's_sign": {"agree": 3, "disagree": 0}, "on_each_pair's_order": {"agree": 2, "disagree": 1}, "mean_difference": 0.08, "mean_absolute_difference_as_percent_of_the_mean_size": 14.7, "mean_absolute_difference_in_changes_between_members_as_percent_of_their_mean_size": 91.7}, "RPBE-D3 against r²SCAN+rVV10": {"on_each_member's_sign": {"agree": 3, "disagree": 0}, "on_each_pair's_order": {"agree": 3, "disagree": 0}, "mean_difference": -0.0267, "mean_absolute_difference_as_percent_of_the_mean_size": 5.2, "mean_absolute_difference_in_changes_between_members_as_percent_of_their_mean_size": 25.0}, "HSE06-D3 against r²SCAN+rVV10": {"on_each_member's_sign": {"agree": 3, "disagree": 0}, "on_each_pair's_order": {"agree": 2, "disagree": 0, "too_close_to_tell": 1}, "mean_difference": 0.0267, "mean_absolute_difference_as_percent_of_the_mean_size": 5.2, "mean_absolute_difference_in_changes_between_members_as_percent_of_their_mean_size": 41.7}}}]}